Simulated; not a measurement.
{"material": "R-3m CdCl₂(0001) on Cm B₄C(010)", "family": "junctions of semiconductors and insulators", "design": {"substrate": "B4C", "film": "CdCl2", "fit": 1}, "method": "One abrupt interface between two stoichiometric slabs in vacuum, at 0 K, with the film strained to the substrate. Indices are on the axes of each space group's standard setting. Each crystal was relaxed beforehand in r²SCAN+rVV10 in VASP. The learned potential PET-MAD ranked its faces and endings, and with D3 chose the arrangement, and but for magnetic metals and some other magnets set the film's thinning and inner displacements and each slab's far face, which DFT holds as they are. r²SCAN+rVV10 in our DFT code (PAW, 480 eV, dipole correction) relaxed up to 6 Å on each side of the interface, and the same atoms of each slab alone, for up to three pairs of endings. The values are those of the pair with the highest work of separation less the cost of its two cuts, which is the potential's less what the bare slabs gain in DFT. Band edges are those of the unstrained bulk crystals in HSE06, plus any spin–orbit shift from r²SCAN in VASP, lined up by the atoms' potentials in each slab's middle, and followed to the interface along any field there.", "check_against_measurements": {"summary": "The valence offsets were compared with published measurements on 103 pairs, whatever face was measured, and the conduction offsets on 40, many of them derived from measured gaps. They were 0.91 and 0.93 eV off (root mean square). Half of the valence offsets were within 0.38 eV, but 19 missed by over 1 eV, and the worst by 3.9 eV. Sorted afterwards, those with a face that is said to be made neutral by a partly filled plane, or with a warning of a field, did no better than predicting no change, and those with a gap of over 6 eV were about 1.2 eV off. The work and the dipole are unchecked. About a fifth of the library was added after this comparison: most of its magnets, ordered alloys and semimetals, every crystal of over 24 atoms, and those with Pr, Nd or a noble gas.", "properties": {"valence offset": {"bar": "missed, with a mean error in a change of 0.92 eV, against a bar of 0.35 and 1.76 for predicting no change", "least_change_taken_as_resolved": "0.95 eV"}, "conduction offset": {"bar": "missed, with a mean error in a change of 0.70 eV, against a bar of 0.35 and 1.42 for predicting no change", "least_change_taken_as_resolved": "0.95 eV"}}}, "known_limit": "Our DFT code often warns that a k-mesh, which is shifted off Γ, lacks the crystal's symmetry. For 107 bulk crystals with that warning, the HSE06 gaps were within 0.1 eV of VASP's. Its effect on the slabs is untested.", "warnings": ["B₄C is a small ordered cell, which stands for a crystal whose mixed atoms are usually disordered. Its gap and band edges may differ from a random one's by a few tenths of an eV.", "Real boron carbide's gap is much narrower than any ordered cell's.", "Nothing tests how far the two crystals would react in time, or whether this interface could be grown. Other faces, endings or oxygen contents can give very different values."], "caution": "Some of these results are doubtful; see the notes after them.", "substrate": {"formula": "B4C", "space_group": "Cm", "lattice_lengths_A": [8.747, 5.592, 5.041], "face": "(010)", "cells_in_the_ending": 1, "outer_planes_before_relaxing": "B, B₂ at 0.5 Å, B at 1.0 Å, B₄C₃ at 1.9 Å (the cut goes through a plane of B₂, and leaves it partly filled, with B)", "on_the_relaxed_bare_face": "each element's outermost atom lies at a depth of 0.0 Å for B and 1.5 Å for C", "hse06_gap_eV": 3.78, "r2scan_rvv10_gap_without_spin_orbit_coupling_eV": 3.19, "spin_orbit_coupling_included": false, "bare_ionisation_energy_eV": 6.12, "bare_electron_affinity_eV": 2.33}, "film": {"formula": "CdCl2", "space_group": "R-3m", "lattice_lengths_A": [3.84, 3.84, 17.376], "face": "(0001)", "cells_in_the_ending": 1, "outer_planes_before_relaxing": "Cl, Cd at 1.4 Å, Cl at 2.9 Å", "on_the_relaxed_bare_face": "each element's outermost atom lies at a depth of 0.0 Å for Cl and 1.4 Å for Cd", "note": "The lattice lengths are the unstrained crystal's, and the bare levels the strained film's.", "hse06_gap_eV": 4.86, "r2scan_rvv10_gap_without_spin_orbit_coupling_eV": 4.06, "spin_orbit_coupling_included": true, "bare_ionisation_energy_eV": 8.78, "bare_electron_affinity_eV": 3.92}, "fit": "6 cells of CdCl₂(0001) on 2 of B₄C(010), with [2-1-10] along [101], in 77.3 Å² and 252 atoms; the film is strained by +4.7% and −3.7% in the plane and −0.1% along its normal", "values": {"valence_offset_eV": -2.76, "conduction_offset_eV": -1.68, "work_of_separation_J_per_m2": 0.17, "shortest_distance_across_A": 3.13, "interface_dipole_eV": -0.1, "alignment": "staggered (type II), with the lower conduction edge in CdCl₂ and the higher valence edge in B₄C"}, "standard_errors": {}, "definitions": {"valence_offset_eV": "The film's valence edge less the substrate's.", "conduction_offset_eV": "The film's conduction edge less the substrate's.", "work_of_separation_J_per_m2": "The energy to part the interface into two relaxed slabs, with the film still strained.", "shortest_distance_across_A": "The shortest distance between an atom of the substrate and one of the film.", "interface_dipole_eV": "How far joining raises the film's levels against the substrate's, from where a common vacuum level puts them."}, "search": ["the learned potential PET-MAD, with D3's dispersion, relaxed 32 placings of 2 pairs of endings, and has a work of separation of 0.19 J/m² for this one", "B₄C ends, before relaxing and in one cell of its face, in B, B₂ at 0.5 Å, B at 1.0 Å, B₄C₃ at 1.9 Å (the cut goes through a plane of B₂, and leaves it partly filled, with B)", "CdCl₂ ends, before relaxing and in one cell of its face, in Cl, Cd at 1.4 Å, Cl at 2.9 Å"], "other_endings": ["in the same DFT with B₄C ending in B₂, B₂ at 0.5 Å, B₄C₃ at 1.4 Å, B₂ at 2.3 Å, which ranks 0.08 J/m² behind: valence offset −3.10 eV, conduction offset −2.03 eV, dipole −0.37 eV and work of separation 0.44 J/m², with a bare ionisation energy of 6.05 eV for B₄C and Cl–B nearest across (its joined cell's furthest atom, of Cd, moved 1.55 Å; less sure, for next to no gap in the joined cell, states deep in a bare slab's gap and a rearranged joined cell)"], "bonding": "shortest distance across 3.13 Å (Cl–B, the film's atom first); contacts within 1.17 times their covalent radii and 0.7 Å of both atoms' shortest: none", "structure": {"cell_A": [[0.831, 7.666, 0.0], [-10.083, 0.0, 0.0], [0.0, 0.0, 53.76]], "symbols": "B B B B B B B B C C C B B B B B B B B B B B B C C C B B B B B B B B B B B B C C C B B B B B B B B B B B B C C C B B B B B B B B B B B B C C C B B B B B B B B B B B B C C C B B B B B B B B B B B B C C C B B B B B B B B B B B B C C C B B B B B B B B B B B B C C C B B B B B B B B B B B B C C C B B B B B B B B B B B B C C C B B B B B B B B B B B B C C C B B B B Cl Cd Cl Cl Cd Cl Cl Cd Cl Cl Cd Cl Cl Cd Cl Cl Cd Cl Cl Cd Cl Cl Cd Cl Cl Cd Cl Cl Cd Cl Cl Cd Cl Cl Cd Cl Cl Cd Cl Cl Cd Cl Cl Cd Cl Cl Cd Cl Cl Cd Cl Cl Cd Cl Cl Cd Cl Cl Cd Cl Cl Cd Cl Cl Cd Cl Cl Cd Cl Cl Cd Cl", "substrate_atoms": 180, "positions_from_the_learned_potential_A": [[-3.11, 0.16, 6.93], [-3.4, 1.67, 7.18], [-9.61, 0.52, 7.56], [-2.09, 6.34, 7.67], [-2.14, 3.9, 8.48], [0.39, 5.21, 8.59], [-0.57, 6.66, 8.47], [-2.0, 1.21, 8.03], [-2.99, 5.29, 8.48], [-0.73, 0.47, 8.42], [-2.81, 2.49, 8.33], [-2.08, 6.54, 9.43], [-0.61, 4.03, 9.35], [0.01, 1.01, 9.78], [-3.48, 1.95, 9.77], [-0.61, 5.74, 9.94], [-2.08, 4.85, 9.93], [-3.51, 0.2, 10.31], [0.02, 2.73, 10.3], [-0.01, 0.01, 11.22], [-2.5, 1.42, 11.2], [-3.47, 2.93, 11.22], [-3.88, 5.31, 11.26], [-0.86, 1.49, 11.2], [-2.81, 4.37, 11.26], [0.11, 6.28, 11.25], [0.03, 2.73, 12.12], [-3.51, 0.19, 12.13], [-2.07, 4.85, 12.58], [-0.57, 5.76, 12.59], [-3.51, 1.92, 12.64], [0.04, 1.02, 12.66], [-0.58, 4.02, 13.11], [-2.08, 6.57, 13.12], [-2.11, 3.83, 14.02], [0.43, 5.25, 14.02], [-0.54, 6.77, 14.02], [-1.78, 1.49, 14.02], [-2.96, 5.34, 14.02], [-0.69, 0.56, 14.02], [-2.85, 2.44, 14.02], [-2.08, 6.57, 14.92], [-0.58, 4.02, 14.92], [0.04, 1.02, 15.38], [-3.51, 1.92, 15.39], [-0.57, 5.76, 15.44], [-2.07, 4.85, 15.45], [-3.51, 0.19, 15.9], [0.03, 2.73, 15.91], [0.83, 7.66, 16.81], [-2.51, 1.42, 16.81], [-3.47, 2.94, 16.81], [-3.89, 5.32, 16.81], [-0.86, 1.51, 16.81], [-2.8, 4.39, 16.81], [0.09, 6.27, 16.81], [0.03, 2.73, 17.71], [-3.51, 0.19, 17.72], [-2.07, 4.85, 18.17], [-0.57, 5.76, 18.19], [-3.51, 1.92, 18.23], [0.04, 1.02, 18.25], [-0.58, 4.02, 18.7], [-2.08, 6.57, 18.71], [-2.11, 3.85, 19.61], [0.44, 5.26, 19.63], [-0.54, 6.76, 19.61], [-1.78, 1.48, 19.57], [-2.97, 5.32, 19.62], [-0.7, 0.53, 19.57], [-2.83, 2.45, 19.58], [-2.09, 6.56, 20.53], [-0.57, 4.04, 20.51], [0.03, 1.01, 20.89], [-3.56, 1.9, 20.88], [-0.54, 5.78, 21.07], [-2.09, 4.84, 21.06], [-3.55, 0.19, 21.47], [0.02, 2.7, 21.4], [-0.04, 0.06, 22.35], [-2.54, 1.38, 22.23], [-3.51, 2.82, 22.36], [-4.1, 5.04, 22.81], [-0.89, 1.45, 22.34], [-2.83, 4.29, 22.42], [0.14, 6.32, 22.5], [0.01, 2.49, 23.15], [-1.63, 4.35, 23.28], [-0.45, 5.49, 23.66], [-0.16, 3.97, 23.87], [-8.15, 0.16, 6.93], [-8.44, 1.67, 7.18], [-4.57, 0.52, 7.56], [-7.14, 6.34, 7.67], [-7.18, 3.9, 8.48], [-4.65, 5.21, 8.59], [-5.61, 6.66, 8.47], [-7.04, 1.21, 8.03], [-8.03, 5.29, 8.48], [-5.77, 0.47, 8.42], [-7.85, 2.49, 8.33], [-7.12, 6.54, 9.43], [-5.65, 4.03, 9.35], [-5.03, 1.01, 9.78], [-8.52, 1.95, 9.77], [-5.65, 5.74, 9.94], [-7.12, 4.85, 9.93], [-8.55, 0.2, 10.31], [-5.03, 2.73, 10.3], [-5.05, 0.01, 11.22], [-7.54, 1.42, 11.2], [-8.51, 2.93, 11.22], [-8.93, 5.31, 11.26], [-5.9, 1.49, 11.2], [-7.85, 4.37, 11.26], [-4.93, 6.28, 11.25], [-5.01, 2.73, 12.12], [-8.55, 0.19, 12.13], [-7.11, 4.85, 12.58], [-5.61, 5.76, 12.59], [-8.55, 1.92, 12.64], [-5.0, 1.02, 12.66], [-5.62, 4.02, 13.11], [-7.12, 6.57, 13.12], [-7.15, 3.83, 14.02], [-4.61, 5.25, 14.02], [-5.58, 6.77, 14.02], [-6.82, 1.49, 14.02], [-8.0, 5.34, 14.02], [-5.73, 0.56, 14.02], [-7.89, 2.44, 14.02], [-7.12, 6.57, 14.92], [-5.62, 4.02, 14.92], [-5.0, 1.02, 15.38], [-8.55, 1.92, 15.39], [-5.61, 5.76, 15.44], [-7.11, 4.85, 15.45], [-8.55, 0.19, 15.9], [-5.01, 2.73, 15.91], [-4.21, 7.66, 16.81], [-7.55, 1.42, 16.81], [-8.51, 2.94, 16.81], [-8.93, 5.32, 16.81], [-5.9, 1.51, 16.81], [-7.84, 4.39, 16.81], [-4.95, 6.27, 16.81], [-5.01, 2.73, 17.71], [-8.55, 0.19, 17.72], [-7.11, 4.85, 18.17], [-5.61, 5.76, 18.19], [-8.55, 1.92, 18.23], [-5.0, 1.02, 18.25], [-5.62, 4.02, 18.7], [-7.12, 6.57, 18.71], [-7.15, 3.85, 19.6], [-4.6, 5.25, 19.63], [-5.58, 6.76, 19.61], [-6.82, 1.47, 19.57], [-8.01, 5.32, 19.62], [-5.75, 0.53, 19.57], [-7.87, 2.45, 19.58], [-7.13, 6.56, 20.53], [-5.61, 4.04, 20.51], [-5.02, 1.01, 20.89], [-8.59, 1.9, 20.88], [-5.58, 5.78, 21.06], [-7.13, 4.84, 21.05], [-8.59, 0.19, 21.47], [-5.02, 2.7, 21.4], [-5.08, 0.06, 22.35], [-7.59, 1.38, 22.23], [-8.55, 2.82, 22.35], [-9.13, 5.05, 22.82], [-5.93, 1.45, 22.34], [-7.87, 4.29, 22.41], [-4.91, 6.32, 22.5], [-5.04, 2.5, 23.16], [-6.67, 4.34, 23.27], [-5.5, 5.49, 23.65], [-5.2, 3.98, 23.87], [-2.8, 3.58, 46.83], [-1.49, 5.29, 45.39], [-0.6, 3.18, 43.96], [-1.53, 5.16, 41.01], [-0.63, 3.04, 39.58], [-2.82, 3.48, 38.14], [-0.64, 3.03, 35.23], [-2.83, 3.46, 33.79], [-1.52, 5.18, 32.36], [-2.94, 3.32, 29.44], [-2.02, 1.2, 28.11], [-0.72, 2.87, 26.67], [-9.39, 4.86, 46.83], [-8.08, 6.57, 45.39], [-7.18, 4.46, 43.96], [-8.11, 6.43, 41.01], [-7.22, 4.32, 39.58], [-9.41, 4.75, 38.14], [-7.22, 4.3, 35.23], [-9.41, 4.74, 33.79], [-8.1, 6.46, 32.36], [-9.45, 4.59, 29.44], [-8.58, 2.45, 28.04], [-7.32, 4.14, 26.53], [-5.89, 6.14, 46.83], [-5.41, 0.18, 45.39], [-3.68, 5.73, 43.96], [-5.44, 0.05, 41.01], [-3.72, 5.59, 39.58], [-5.91, 6.03, 38.14], [-3.72, 5.58, 35.23], [-5.91, 6.02, 33.79], [-5.43, 0.07, 32.36], [-5.97, 5.84, 29.35], [-5.07, 3.74, 27.93], [-3.68, 5.47, 26.56], [-2.39, 7.42, 46.83], [-1.91, 1.46, 45.39], [-0.18, 7.01, 43.96], [-1.94, 1.32, 41.01], [-0.22, 6.87, 39.58], [-2.41, 7.31, 38.14], [-0.22, 6.86, 35.23], [-2.41, 7.3, 33.79], [-1.93, 1.35, 32.36], [-2.51, 7.14, 29.45], [-1.56, 5.05, 28.09], [-0.28, 6.77, 26.58], [-9.8, 1.03, 46.83], [-8.49, 2.74, 45.39], [-7.59, 0.62, 43.96], [-8.52, 2.6, 41.01], [-7.63, 0.48, 39.58], [-9.82, 0.92, 38.14], [-7.64, 0.47, 35.23], [-9.83, 0.91, 33.79], [-8.52, 2.62, 32.36], [-9.86, 0.71, 29.45], [-8.16, 6.31, 27.98], [-7.69, 0.34, 26.5], [-6.3, 2.3, 46.83], [-4.99, 4.02, 45.39], [-4.1, 1.9, 43.96], [-5.03, 3.88, 41.01], [-4.13, 1.76, 39.58], [-6.32, 2.2, 38.14], [-4.14, 1.75, 35.23], [-6.33, 2.19, 33.79], [-5.02, 3.9, 32.36], [-6.38, 2.03, 29.38], [-4.68, 7.59, 27.98], [-4.17, 1.61, 26.54]], "relaxed_positions_A": [[-3.11, 0.16, 6.93], [-3.4, 1.67, 7.18], [-9.61, 0.52, 7.56], [-2.09, 6.34, 7.67], [-2.14, 3.9, 8.48], [0.39, 5.21, 8.59], [-0.57, 6.66, 8.47], [-2.0, 1.21, 8.03], [-2.99, 5.29, 8.48], [-0.73, 0.47, 8.42], [-2.81, 2.49, 8.33], [-2.08, 6.54, 9.43], [-0.61, 4.03, 9.35], [0.01, 1.01, 9.78], [-3.48, 1.95, 9.77], [-0.61, 5.74, 9.94], [-2.08, 4.85, 9.93], [-3.51, 0.2, 10.31], [0.02, 2.73, 10.3], [-0.01, 0.01, 11.22], [-2.5, 1.42, 11.2], [-3.47, 2.93, 11.22], [-3.88, 5.31, 11.26], [-0.86, 1.49, 11.2], [-2.81, 4.37, 11.26], [0.11, 6.28, 11.25], [0.03, 2.73, 12.12], [-3.51, 0.19, 12.13], [-2.07, 4.85, 12.58], [-0.57, 5.76, 12.59], [-3.51, 1.92, 12.64], [0.04, 1.02, 12.66], [-0.58, 4.02, 13.11], [-2.08, 6.57, 13.12], [-2.11, 3.83, 14.02], [0.43, 5.25, 14.02], [-0.54, 6.77, 14.02], [-1.78, 1.49, 14.02], [-2.96, 5.34, 14.02], [-0.69, 0.56, 14.02], [-2.85, 2.44, 14.02], [-2.08, 6.57, 14.92], [-0.58, 4.02, 14.92], [0.04, 1.02, 15.38], [-3.51, 1.92, 15.39], [-0.57, 5.76, 15.44], [-2.07, 4.85, 15.45], [-3.51, 0.19, 15.9], [0.03, 2.73, 15.91], [0.83, 7.66, 16.81], [-2.51, 1.42, 16.81], [-3.47, 2.94, 16.81], [-3.89, 5.32, 16.81], [-0.86, 1.51, 16.81], [-2.8, 4.39, 16.81], [0.09, 6.27, 16.81], [0.03, 2.73, 17.71], [-3.51, 0.19, 17.72], [-2.07, 4.85, 18.17], [-0.57, 5.76, 18.19], [-3.51, 1.92, 18.23], [0.04, 1.02, 18.25], [-0.58, 4.02, 18.7], [-2.08, 6.57, 18.71], [-2.1, 3.85, 19.62], [0.43, 5.26, 19.62], [-0.54, 6.76, 19.61], [-1.81, 1.47, 19.58], [-2.96, 5.34, 19.62], [-0.73, 0.54, 19.56], [-2.84, 2.46, 19.59], [-2.08, 6.56, 20.53], [-0.58, 4.05, 20.52], [0.02, 1.01, 20.87], [-3.55, 1.9, 20.89], [-0.53, 5.78, 21.07], [-2.09, 4.86, 21.07], [-3.55, 0.19, 21.45], [0.03, 2.71, 21.38], [-0.03, 0.06, 22.34], [-2.56, 1.37, 22.26], [-3.53, 2.81, 22.37], [-4.02, 5.04, 22.95], [-0.92, 1.45, 22.34], [-2.78, 4.3, 22.46], [0.16, 6.32, 22.51], [-0.06, 2.54, 23.12], [-1.57, 4.22, 23.33], [-0.43, 5.47, 23.64], [-0.1, 4.0, 23.95], [-8.15, 0.16, 6.93], [-8.44, 1.67, 7.18], [-4.57, 0.52, 7.56], [-7.14, 6.34, 7.67], [-7.18, 3.9, 8.48], [-4.65, 5.21, 8.59], [-5.61, 6.66, 8.47], [-7.04, 1.21, 8.03], [-8.03, 5.29, 8.48], [-5.77, 0.47, 8.42], [-7.85, 2.49, 8.33], [-7.12, 6.54, 9.43], [-5.65, 4.03, 9.35], [-5.03, 1.01, 9.78], [-8.52, 1.95, 9.77], [-5.65, 5.74, 9.94], [-7.12, 4.85, 9.93], [-8.55, 0.2, 10.31], [-5.03, 2.73, 10.3], [-5.05, 0.01, 11.22], [-7.54, 1.42, 11.2], [-8.51, 2.93, 11.22], [-8.93, 5.31, 11.26], [-5.9, 1.49, 11.2], [-7.85, 4.37, 11.26], [-4.93, 6.28, 11.25], [-5.01, 2.73, 12.12], [-8.55, 0.19, 12.13], [-7.11, 4.85, 12.58], [-5.61, 5.76, 12.59], [-8.55, 1.92, 12.64], [-5.0, 1.02, 12.66], [-5.62, 4.02, 13.11], [-7.12, 6.57, 13.12], [-7.15, 3.83, 14.02], [-4.61, 5.25, 14.02], [-5.58, 6.77, 14.02], [-6.82, 1.49, 14.02], [-8.0, 5.34, 14.02], [-5.73, 0.56, 14.02], [-7.89, 2.44, 14.02], [-7.12, 6.57, 14.92], [-5.62, 4.02, 14.92], [-5.0, 1.02, 15.38], [-8.55, 1.92, 15.39], [-5.61, 5.76, 15.44], [-7.11, 4.85, 15.45], [-8.55, 0.19, 15.9], [-5.01, 2.73, 15.91], [-4.21, 7.66, 16.81], [-7.55, 1.42, 16.81], [-8.51, 2.94, 16.81], [-8.93, 5.32, 16.81], [-5.9, 1.51, 16.81], [-7.84, 4.39, 16.81], [-4.95, 6.27, 16.81], [-5.01, 2.73, 17.71], [-8.55, 0.19, 17.72], [-7.11, 4.85, 18.17], [-5.61, 5.76, 18.19], [-8.55, 1.92, 18.23], [-5.0, 1.02, 18.25], [-5.62, 4.02, 18.7], [-7.12, 6.57, 18.71], [-7.15, 3.85, 19.62], [-4.61, 5.26, 19.62], [-5.59, 6.76, 19.61], [-6.85, 1.47, 19.58], [-8.0, 5.34, 19.62], [-5.77, 0.54, 19.56], [-7.88, 2.46, 19.59], [-7.13, 6.56, 20.53], [-5.62, 4.05, 20.52], [-5.02, 1.01, 20.87], [-8.59, 1.9, 20.89], [-5.58, 5.78, 21.07], [-7.13, 4.85, 21.07], [-8.59, 0.19, 21.45], [-5.01, 2.71, 21.38], [-5.06, 0.06, 22.34], [-7.6, 1.37, 22.26], [-8.57, 2.81, 22.37], [-9.07, 5.04, 22.96], [-5.96, 1.44, 22.34], [-7.83, 4.3, 22.46], [-4.87, 6.31, 22.51], [-5.11, 2.54, 23.13], [-6.61, 4.21, 23.33], [-5.48, 5.47, 23.62], [-5.14, 4.0, 23.94], [-2.82, 3.56, 46.92], [-1.51, 5.27, 45.49], [-0.62, 3.15, 44.06], [-1.55, 5.13, 41.11], [-0.65, 3.02, 39.67], [-2.84, 3.45, 38.24], [-0.66, 3.0, 35.32], [-2.85, 3.44, 33.89], [-1.54, 5.16, 32.46], [-2.96, 3.28, 29.54], [-2.03, 1.15, 28.2], [-0.73, 2.83, 26.78], [-9.4, 4.84, 46.92], [-8.09, 6.55, 45.49], [-7.2, 4.43, 44.06], [-8.13, 6.41, 41.11], [-7.23, 4.29, 39.67], [-9.43, 4.73, 38.24], [-7.24, 4.28, 35.32], [-9.43, 4.72, 33.89], [-8.12, 6.43, 32.46], [-9.48, 4.55, 29.56], [-8.6, 2.4, 28.14], [-7.35, 4.13, 26.68], [-5.91, 6.11, 46.92], [-5.43, 0.16, 45.49], [-3.7, 5.71, 44.06], [-5.46, 0.02, 41.11], [-3.74, 5.57, 39.67], [-5.93, 6.01, 38.24], [-3.74, 5.56, 35.32], [-5.93, 6.0, 33.89], [-5.45, 0.05, 32.46], [-5.98, 5.8, 29.48], [-5.1, 3.7, 28.01], [-3.71, 5.45, 26.69], [-2.41, 7.39, 46.92], [-1.93, 1.44, 45.49], [-0.2, 6.99, 44.06], [-1.96, 1.3, 41.11], [-0.24, 6.85, 39.67], [-2.43, 7.29, 38.24], [-0.24, 6.84, 35.32], [-2.43, 7.27, 33.89], [-1.95, 1.32, 32.46], [-2.52, 7.1, 29.57], [-1.58, 4.99, 28.17], [-0.3, 6.74, 26.71], [-9.82, 1.0, 46.92], [-8.51, 2.72, 45.49], [-7.61, 0.6, 44.06], [-8.54, 2.58, 41.11], [-7.65, 0.46, 39.67], [-9.84, 0.9, 38.24], [-7.65, 0.45, 35.32], [-9.84, 0.89, 33.89], [-8.54, 2.6, 32.46], [-9.88, 0.68, 29.57], [-8.18, 6.27, 28.09], [-7.7, 0.31, 26.63], [-6.32, 2.28, 46.92], [-5.01, 3.99, 45.49], [-4.11, 1.88, 44.06], [-5.04, 3.86, 41.11], [-4.15, 1.74, 39.67], [-6.34, 2.17, 38.24], [-4.15, 1.73, 35.32], [-6.35, 2.16, 33.89], [-5.04, 3.88, 32.46], [-6.39, 1.99, 29.5], [-4.69, 7.55, 28.07], [-4.19, 1.58, 26.65]], "largest_force_eV_per_A": 0.064}, "notes_on_the_results": {"warnings": ["Alone, the slab of B₄C has states deep in its gap, as a face that isn't fully reconstructed does. Its bare levels, the dipole and the work may therefore be far from a real surface's, and so may the line-up where the crystals hardly bond."]}, "run_times": ["structure search with the learned potential PET-MAD and D3 (252 atoms): 1,072 s on 16 vCPUs (AMD EPYC).", "r²SCAN+rVV10 potentials and edges of a bulk crystal in our DFT code, 2 runs (3 to 15 atoms): 5 s each on 16 vCPUs (AMD EPYC).", "HSE06 band edges of a bulk crystal in our DFT code, 2 runs (3 to 15 atoms): 5 to 6 s each on 16 vCPUs (AMD EPYC).", "r²SCAN+rVV10 relaxation of a slab in our DFT code, 5 runs (72 to 252 atoms): 46 to 789 s each on 16 vCPUs (AMD EPYC, Intel Xeon).", "r²SCAN+rVV10 single point of a slab in our DFT code, 5 runs (72 to 252 atoms): 40 to 815 s each on 16 vCPUs (AMD EPYC, Intel Xeon)."]}